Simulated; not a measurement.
{"material": "Im-3m Mo(110) on I4/mmm Sm₂O₂Te(103)", "family": "metals on semiconductors and insulators", "design": {"substrate": "Sm2O2Te", "film": "Mo", "fit": 1}, "method": "One abrupt interface between two stoichiometric slabs in vacuum, at 0 K, with the film strained to the substrate. Indices are on the axes of each space group's standard setting. Each crystal was relaxed beforehand in r²SCAN+rVV10 in VASP. The learned potential PET-MAD ranked its faces and endings, and with D3 chose the arrangement, and but for magnetic metals and some other magnets set the film's thinning and inner displacements and each slab's far face, which DFT holds as they are. r²SCAN+rVV10 in our DFT code (PAW, 480 eV, dipole correction) relaxed up to 6 Å on each side of the interface, and the same atoms of each slab alone, for up to three pairs of endings. The values are those of the pair with the highest work of separation less the cost of its two cuts, which is the potential's less what the bare slabs gain in DFT. Band edges are those of the unstrained bulk crystals in HSE06, plus any spin–orbit shift from r²SCAN in VASP, lined up by the atoms' potentials in each slab's middle, and followed to the interface along any field there.", "check_against_measurements": {"summary": "The barriers were compared with published measurements on 249 pairs, whatever face was measured and with a pair's two barriers related by its measured gap, and were 0.45 eV off for electrons and 0.53 for holes (root mean square), with the largest misses on wide gaps. Their differences between two substrates under one metal beat predicting none, though for electrons only narrowly without the gaps of over 5 eV, but those between two metals on one substrate didn't: they were 0.44 eV off against 0.38, though 70% of those measured at 0.2 eV or more had the right sign. The works were compared with those of 62 pairs, mostly from liquid drops on ceramics or glass and then raised by 28% (the median by which the solid metals' calculated surface energies exceed their liquids' measured surface tensions), and were 0.76 J/m² too high on average, most of all on nitrides, SiC and diamond, and their differences were worse than predicting none (1.04 against 0.54 J/m²). The dipole is unchecked. Where two metals' barriers were calculated to differ by 0.65 eV or more, the measured difference was typically a third of that, so a ranking of metals is the calculation's, and may not hold in real contacts. The 25 electron barriers that were calculated at 0.6 eV or less, with 1.5 eV or more for holes, were 0.5 eV too low on average. About a fifth of the library was added after this comparison: most of its magnets, ordered alloys and semimetals, every crystal of over 24 atoms, and those with Pr, Nd or a noble gas. Eleven electron barriers with those metals, seven of them Cr's, were then 0.77 eV off, or 0.43 without Cr on BN, which was 2.2 eV too low. Three more were stopped unfinished.", "properties": {"electron barrier": {"bar": "missed, with an error in a change of substrate of 0.63 eV, against a bar of 0.40 and 1.31 for predicting no change", "least_change_taken_as_resolved": "0.65 eV"}, "hole barrier": {"bar": "missed, with an error in a change of substrate of 0.80 eV, against a bar of 0.40 and 1.71 for predicting no change", "least_change_taken_as_resolved": "0.8 eV"}}, "failed": {"a barrier's change between two metals on one substrate": "an error of 0.44 eV, against a bar of 0.40 and 0.38 for predicting no change", "work of separation": "an error in a change of 1.04 J/m², against a bar of 0.45 and 0.54 for predicting no change"}}, "warnings": ["The 4f electrons of Sm are held in the core, as for a trivalent atom, by pslibrary's PAW files with an added f projector that was set by agreement with VASP.", "Nothing tests how far the two crystals would react in time, or whether this interface could be grown. Other faces, endings or oxygen contents can give very different values."], "caution": "Some of these results are doubtful; see the notes after them.", "substrate": {"formula": "Sm2O2Te", "space_group": "I4/mmm", "lattice_lengths_A": [3.991, 3.991, 12.676], "face": "(103)", "cells_in_the_ending": 1, "outer_planes_before_relaxing": "O, Sm₂Te at 0.7 Å, O at 1.5 Å, O at 2.9 Å", "on_the_relaxed_bare_face": "each element's outermost atom lies at a depth of 0.0 Å for O, 0.7 Å for Te and 0.7 Å for Sm", "hse06_gap_eV": 2.03, "r2scan_rvv10_gap_without_spin_orbit_coupling_eV": 1.81, "spin_orbit_coupling_included": true, "bare_ionisation_energy_eV": 4.52, "bare_electron_affinity_eV": 2.49}, "film": {"formula": "Mo", "space_group": "Im-3m", "lattice_lengths_A": [3.149, 3.149, 3.149], "face": "(110)", "cells_in_the_ending": 1, "outer_planes_before_relaxing": "Mo, Mo at 2.2 Å", "note": "The lattice lengths are the unstrained crystal's, and the bare levels the strained film's.", "bare_work_function_eV": 4.74}, "fit": "10 cells of Mo(110) on 2 of Sm₂O₂Te(103), with [1-1-5] along [010], in 69.6 Å² and 130 atoms; the film is strained by +2.7% and −3.3% in the plane and +0.1% along its normal", "values": {"electron_barrier_eV": 0.61, "hole_barrier_eV": 1.42, "work_of_separation_J_per_m2": 1.86, "shortest_distance_across_A": 2.07, "interface_dipole_eV": 1.64}, "standard_errors": {}, "definitions": {"electron_barrier_eV": "The substrate's conduction edge less the Fermi level.", "hole_barrier_eV": "The Fermi level less the substrate's valence edge.", "work_of_separation_J_per_m2": "The energy to part the interface into two relaxed slabs, with the film still strained.", "shortest_distance_across_A": "The shortest distance between an atom of the substrate and one of the film.", "interface_dipole_eV": "How far joining raises the film's levels against the substrate's, from where a common vacuum level puts them."}, "search": ["the learned potential PET-MAD, with D3's dispersion, relaxed 32 placings, and has a work of separation of 2.00 J/m² for this one", "Sm₂O₂Te ends, before relaxing and in one cell of its face, in O, Sm₂Te at 0.7 Å, O at 1.5 Å, O at 2.9 Å", "the potential has no spin, and was given Y in place of Sm"], "other_endings": [], "bonding": "shortest distance across 2.07 Å (Mo–O, the film's atom first); contacts within 1.17 times their covalent radii and 0.7 Å of both atoms' shortest: Mo–O 4.3 per nm² at 2.07–2.32 Å, Mo–Te 5.7 per nm² at 2.86–3.22 Å, Mo–Sm 8.6 per nm² at 3.14–3.69 Å", "structure": {"cell_A": [[-7.983, 0.0, 0.0], [-1.996, -8.719, 0.0], [0.0, 0.0, 44.8]], "symbols": "O Sm Te Sm O O Sm Te Sm O O Sm Te Sm O O Sm Te Sm O O Sm Te Sm O O Sm Te Sm O O Sm Te Sm O O Sm Te Sm O O Sm Te Sm O O Sm Te Sm O O Sm Te Sm O O Sm Te Sm O O Sm Te Sm O O Sm Te Sm O Mo Mo Mo Mo Mo Mo Mo Mo Mo Mo Mo Mo Mo Mo Mo Mo Mo Mo Mo Mo Mo Mo Mo Mo Mo Mo Mo Mo Mo Mo Mo Mo Mo Mo Mo Mo Mo Mo Mo Mo Mo Mo Mo Mo Mo Mo Mo Mo Mo Mo Mo Mo Mo Mo Mo Mo Mo Mo Mo Mo", "substrate_atoms": 70, "positions_from_the_learned_potential_A": [[-3.99, -4.77, 6.71], [-3.99, -6.89, 7.44], [-4.0, -0.92, 7.32], [-5.99, -4.02, 7.41], [-5.99, -6.1, 8.08], [-3.99, -7.37, 9.55], [-5.99, -0.84, 10.07], [-3.99, -3.72, 10.11], [-5.99, -6.65, 10.27], [-3.99, -0.05, 10.86], [-5.99, -1.43, 12.21], [-5.99, -3.63, 12.88], [-3.99, -6.47, 12.94], [-3.99, -0.6, 12.99], [-3.99, -2.8, 13.66], [-5.99, -4.17, 15.11], [-5.99, -6.37, 15.78], [-5.99, -0.5, 15.84], [-3.99, -3.34, 15.89], [-3.99, -5.54, 16.57], [-5.99, -6.91, 18.02], [-3.99, -0.39, 18.69], [-5.99, -3.24, 18.74], [-3.99, -6.08, 18.8], [-3.99, -8.28, 19.47], [-3.99, -0.89, 20.86], [-3.98, -3.04, 21.44], [-6.05, -6.06, 21.62], [-5.98, -0.11, 21.56], [-5.97, -2.27, 22.16], [-3.98, -3.63, 23.58], [-4.04, -5.74, 24.3], [-3.25, -0.09, 24.73], [-5.96, -2.89, 24.3], [-6.02, -5.03, 24.87], [-7.98, -4.77, 6.71], [-7.98, -6.89, 7.44], [-7.99, -0.92, 7.32], [-2.0, -4.02, 7.41], [-2.0, -6.1, 8.08], [-7.98, -7.37, 9.55], [-2.0, -0.84, 10.07], [-7.98, -3.72, 10.11], [-2.0, -6.65, 10.27], [-7.98, -0.05, 10.86], [-2.0, -1.43, 12.21], [-2.0, -3.63, 12.88], [-7.98, -6.47, 12.94], [-7.98, -0.6, 12.99], [-7.98, -2.8, 13.66], [-2.0, -4.17, 15.11], [-2.0, -6.37, 15.78], [-2.0, -0.5, 15.84], [-7.98, -3.34, 15.89], [-7.98, -5.54, 16.57], [-2.0, -6.91, 18.02], [-7.98, -0.39, 18.69], [-2.0, -3.24, 18.74], [-7.98, -6.08, 18.8], [-7.98, -8.28, 19.47], [-7.98, -0.88, 20.87], [-7.98, -3.02, 21.44], [-2.06, -6.05, 21.67], [-2.0, -0.11, 21.55], [-1.99, -2.26, 22.16], [-8.01, -3.6, 23.57], [-8.03, -5.66, 24.33], [-9.07, -8.68, 24.72], [-2.0, -2.9, 24.31], [-2.06, -4.99, 25.23], [-0.64, -1.85, 38.09], [-2.14, -1.42, 35.96], [-0.64, -1.85, 33.74], [-2.15, -1.42, 31.52], [-0.64, -1.86, 29.29], [-2.2, -1.4, 27.1], [-1.64, -6.21, 38.09], [-3.13, -5.77, 35.96], [-1.64, -6.21, 33.74], [-3.14, -5.76, 31.52], [-1.63, -6.21, 29.31], [-3.01, -5.81, 27.12], [-6.63, -0.11, 38.09], [-2.14, -8.39, 35.96], [-6.63, -0.11, 33.74], [-2.13, -8.39, 31.53], [-6.63, -0.13, 29.28], [-2.17, -8.37, 27.18], [-5.63, -2.73, 38.09], [-7.13, -2.29, 35.96], [-5.63, -2.72, 33.74], [-7.13, -2.29, 31.52], [-5.64, -2.73, 29.23], [-7.24, -2.27, 27.15], [-7.63, -4.47, 38.09], [-1.14, -4.03, 35.96], [-7.63, -4.47, 33.74], [-1.14, -4.03, 31.51], [-7.62, -4.47, 29.26], [-1.13, -4.03, 27.1], [-6.63, -7.08, 38.09], [-8.12, -6.65, 35.96], [-6.63, -7.08, 33.74], [-8.12, -6.65, 31.53], [-6.62, -7.1, 29.28], [-8.04, -6.72, 27.25], [-3.64, -0.98, 38.09], [-5.13, -0.54, 35.96], [-3.64, -0.98, 33.74], [-5.13, -0.55, 31.52], [-3.63, -0.95, 29.27], [-5.14, -0.59, 26.92], [-4.63, -5.34, 38.09], [-6.13, -4.9, 35.96], [-4.64, -5.34, 33.74], [-6.13, -4.9, 31.5], [-4.63, -5.34, 29.28], [-6.11, -4.99, 26.94], [-3.64, -7.96, 38.09], [-5.13, -7.52, 35.96], [-3.64, -7.95, 33.74], [-5.13, -7.52, 31.54], [-3.65, -7.95, 29.31], [-5.06, -7.46, 27.13], [-2.64, -3.6, 38.09], [-4.13, -3.16, 35.96], [-2.64, -3.6, 33.74], [-4.14, -3.16, 31.52], [-2.63, -3.59, 29.27], [-4.16, -3.13, 27.21]], "relaxed_positions_A": [[-3.99, -4.77, 6.71], [-3.99, -6.89, 7.44], [-4.0, -0.92, 7.32], [-5.99, -4.02, 7.41], [-5.99, -6.1, 8.08], [-3.99, -7.37, 9.55], [-5.99, -0.84, 10.07], [-3.99, -3.72, 10.11], [-5.99, -6.65, 10.27], [-3.99, -0.05, 10.86], [-5.99, -1.43, 12.21], [-5.99, -3.63, 12.88], [-3.99, -6.47, 12.94], [-3.99, -0.6, 12.99], [-3.99, -2.8, 13.66], [-5.99, -4.17, 15.11], [-5.99, -6.37, 15.78], [-5.99, -0.5, 15.84], [-3.99, -3.34, 15.89], [-3.99, -5.54, 16.57], [-5.99, -6.91, 18.02], [-3.99, -0.39, 18.69], [-5.99, -3.24, 18.74], [-3.99, -6.08, 18.8], [-3.99, -8.28, 19.47], [-3.99, -0.91, 20.93], [-4.0, -3.12, 21.56], [-6.01, -6.05, 21.72], [-6.0, -0.09, 21.68], [-5.99, -2.28, 22.32], [-3.99, -3.66, 23.8], [-4.01, -5.84, 24.5], [-3.75, -0.12, 24.96], [-6.02, -2.84, 24.56], [-6.03, -5.07, 25.16], [-7.98, -4.77, 6.71], [-7.98, -6.89, 7.44], [-7.99, -0.92, 7.32], [-2.0, -4.02, 7.41], [-2.0, -6.1, 8.08], [-7.98, -7.37, 9.55], [-2.0, -0.84, 10.07], [-7.98, -3.72, 10.11], [-2.0, -6.65, 10.27], [-7.98, -0.05, 10.86], [-2.0, -1.43, 12.21], [-2.0, -3.63, 12.88], [-7.98, -6.47, 12.94], [-7.98, -0.6, 12.99], [-7.98, -2.8, 13.66], [-2.0, -4.17, 15.11], [-2.0, -6.37, 15.78], [-2.0, -0.5, 15.84], [-7.98, -3.34, 15.89], [-7.98, -5.54, 16.57], [-2.0, -6.91, 18.02], [-7.98, -0.39, 18.69], [-2.0, -3.24, 18.74], [-7.98, -6.08, 18.8], [-7.98, -8.28, 19.47], [-7.98, -0.92, 20.9], [-7.99, -3.13, 21.55], [-2.02, -5.94, 21.64], [-1.98, -0.09, 21.69], [-2.0, -2.28, 22.29], [-8.01, -3.72, 23.75], [-8.04, -5.87, 24.56], [-9.91, -8.64, 24.45], [-1.99, -2.85, 24.52], [-2.02, -5.01, 25.48], [-0.61, -1.9, 38.42], [-2.11, -1.47, 36.3], [-0.62, -1.9, 34.07], [-2.11, -1.46, 31.82], [-0.62, -1.9, 29.58], [-2.17, -1.45, 27.42], [-1.61, -6.26, 38.42], [-3.11, -5.82, 36.3], [-1.61, -6.26, 34.07], [-3.11, -5.82, 31.82], [-1.61, -6.27, 29.61], [-3.01, -5.83, 27.41], [-6.6, -0.16, 38.42], [-2.11, -8.44, 36.3], [-6.6, -0.16, 34.07], [-2.12, -8.45, 31.83], [-6.61, -0.18, 29.63], [-2.06, -8.45, 27.31], [-5.6, -2.78, 38.42], [-7.1, -2.34, 36.3], [-5.6, -2.77, 34.07], [-7.1, -2.34, 31.83], [-5.6, -2.8, 29.59], [-7.15, -2.35, 27.49], [-7.6, -4.52, 38.42], [-1.11, -4.08, 36.3], [-7.6, -4.52, 34.07], [-1.11, -4.08, 31.82], [-7.59, -4.52, 29.61], [-1.12, -4.08, 27.38], [-6.6, -7.13, 38.42], [-8.1, -6.7, 36.3], [-6.6, -7.13, 34.07], [-8.1, -6.7, 31.84], [-6.58, -7.13, 29.61], [-8.05, -6.74, 27.58], [-3.61, -1.03, 38.42], [-5.1, -0.59, 36.3], [-3.61, -1.03, 34.07], [-5.11, -0.6, 31.83], [-3.62, -1.01, 29.6], [-5.12, -0.64, 27.43], [-4.6, -5.39, 38.42], [-6.1, -4.95, 36.3], [-4.61, -5.39, 34.07], [-6.1, -4.96, 31.83], [-4.61, -5.4, 29.59], [-6.08, -5.02, 27.23], [-3.61, -8.01, 38.42], [-5.1, -7.57, 36.3], [-3.61, -8.0, 34.07], [-5.1, -7.57, 31.83], [-3.59, -7.98, 29.58], [-5.06, -7.54, 27.41], [-2.61, -3.65, 38.42], [-4.1, -3.21, 36.3], [-2.61, -3.65, 34.07], [-4.11, -3.21, 31.83], [-2.59, -3.65, 29.59], [-4.12, -3.21, 27.51]], "largest_force_eV_per_A": 0.063}, "notes_on_the_results": {"known_limit": "Against measurements of liquid metals on crystals with a gap, this method's works of separation did worse than predicting no change. They are those of ideal, clean faces, and can be many times the measured ones, above all on diamond, SiC and nitrides. Where our DFT code holds a lanthanide's 4f shell in the core, it uses pslibrary's PAW files with an added f projector. That projector was set by agreement with VASP, so a repeat in VASP isn't wholly independent. "}, "run_times": ["structure search with the learned potential PET-MAD and D3 (130 atoms): 146 s on 16 vCPUs (Intel Xeon).", "r²SCAN+rVV10 potentials and edges of a bulk crystal in our DFT code (5 atoms): 14 s on 16 vCPUs (Intel Xeon).", "HSE06 band edges of a bulk crystal in our DFT code (5 atoms): 119 s on 16 vCPUs (AMD EPYC).", "r²SCAN+rVV10 relaxation of a slab in our DFT code, 3 runs (60 to 130 atoms): 85 to 546 s each on 16 vCPUs (AMD EPYC, Intel Xeon).", "r²SCAN+rVV10 single point of a slab in our DFT code, 3 runs (60 to 130 atoms): 66 to 404 s each on 16 vCPUs (AMD EPYC, Intel Xeon)."]}